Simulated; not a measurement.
{"material": "P2₁/c As₂Se₃(010) on P-4m2 CdZnTe₂(112) [zincblende (110)]", "family": "junctions of semiconductors and insulators", "design": {"substrate": "CdZnTe2", "film": "As2Se3", "fit": 1}, "method": "One abrupt interface between two stoichiometric slabs in vacuum, at 0 K, with the film strained to the substrate. Indices are on the axes of each space group's standard setting. Each crystal was relaxed beforehand in r²SCAN+rVV10 in VASP. The learned potential PET-MAD ranked its faces and endings, and with D3 chose the arrangement, and but for magnetic metals and some other magnets set the film's thinning and inner displacements and each slab's far face, which DFT holds as they are. r²SCAN+rVV10 in our DFT code (PAW, 480 eV, dipole correction) relaxed up to 6 Å on each side of the interface, and the same atoms of each slab alone, for up to three pairs of endings. The values are those of the pair with the highest work of separation less the cost of its two cuts, which is the potential's less what the bare slabs gain in DFT. Band edges are those of the unstrained bulk crystals in HSE06, plus any spin–orbit shift from r²SCAN in VASP, lined up by the atoms' potentials in each slab's middle, and followed to the interface along any field there.", "check_against_measurements": {"summary": "The valence offsets were compared with published measurements on 103 pairs, whatever face was measured, and the conduction offsets on 40, many of them derived from measured gaps. They were 0.91 and 0.93 eV off (root mean square). Half of the valence offsets were within 0.38 eV, but 19 missed by over 1 eV, and the worst by 3.9 eV. Sorted afterwards, those with a face that is said to be made neutral by a partly filled plane, or with a warning of a field, did no better than predicting no change, and those with a gap of over 6 eV were about 1.2 eV off. The work and the dipole are unchecked. About a fifth of the library was added after this comparison: most of its magnets, ordered alloys and semimetals, every crystal of over 24 atoms, and those with Pr, Nd or a noble gas.", "properties": {"valence offset": {"bar": "missed, with a mean error in a change of 0.92 eV, against a bar of 0.35 and 1.76 for predicting no change", "least_change_taken_as_resolved": "0.95 eV"}, "conduction offset": {"bar": "missed, with a mean error in a change of 0.70 eV, against a bar of 0.35 and 1.42 for predicting no change", "least_change_taken_as_resolved": "0.95 eV"}}}, "warnings": ["CdZnTe₂ is a small ordered cell, which stands for a crystal whose mixed atoms are usually disordered. Its gap and band edges may differ from a random one's by a few tenths of an eV.", "Nothing tests how far the two crystals would react in time, or whether this interface could be grown. Other faces, endings or oxygen contents can give very different values."], "substrate": {"formula": "CdZnTe2", "space_group": "P-4m2", "lattice_lengths_A": [4.431, 4.431, 6.381], "face": "(112)", "cells_in_the_ending": 1, "outer_planes_before_relaxing": "CdZnTe₂, CdZnTe₂ at 2.3 Å", "on_the_relaxed_bare_face": "each element's outermost atom lies at a depth of 0.0 Å for Te, 0.9 Å for Cd and 0.9 Å for Zn", "hse06_gap_eV": 1.53, "r2scan_rvv10_gap_without_spin_orbit_coupling_eV": 1.36, "spin_orbit_coupling_included": true, "bare_ionisation_energy_eV": 5.37, "bare_electron_affinity_eV": 3.84}, "film": {"formula": "As2Se3", "space_group": "P2_1/c", "lattice_lengths_A": [4.306, 9.982, 12.828], "face": "(010)", "cells_in_the_ending": 1, "outer_planes_before_relaxing": "Se₂, As₂Se at 1.0 Å, As₂Se at 2.2 Å, Se₂ at 3.0 Å", "on_the_relaxed_bare_face": "each element's outermost atom lies at a depth of 0.0 Å for Se and 0.8 Å for As", "note": "The lattice lengths are the unstrained crystal's, and the bare levels the strained film's.", "hse06_gap_eV": 1.96, "r2scan_rvv10_gap_without_spin_orbit_coupling_eV": 1.47, "spin_orbit_coupling_included": true, "bare_ionisation_energy_eV": 5.74, "bare_electron_affinity_eV": 3.77}, "fit": "2 cells of As₂Se₃(010) on 2 of CdZnTe₂(112), with [100] along [11-1], in 112.1 Å² and 180 atoms; the film is strained by +4.1% and +3.1% in the plane and −1.7% along its normal", "values": {"valence_offset_eV": -0.69, "conduction_offset_eV": -0.25, "work_of_separation_J_per_m2": 0.27, "shortest_distance_across_A": 2.92, "interface_dipole_eV": -0.32, "alignment": "staggered (type II), with the lower conduction edge in As₂Se₃ and the higher valence edge in CdZnTe₂"}, "standard_errors": {}, "definitions": {"valence_offset_eV": "The film's valence edge less the substrate's.", "conduction_offset_eV": "The film's conduction edge less the substrate's.", "work_of_separation_J_per_m2": "The energy to part the interface into two relaxed slabs, with the film still strained.", "shortest_distance_across_A": "The shortest distance between an atom of the substrate and one of the film.", "interface_dipole_eV": "How far joining raises the film's levels against the substrate's, from where a common vacuum level puts them."}, "search": ["the learned potential PET-MAD, with D3's dispersion, relaxed 32 placings, and has a work of separation of 0.31 J/m² for this one", "CdZnTe₂ ends, before relaxing and in one cell of its face, in CdZnTe₂, CdZnTe₂ at 2.3 Å", "As₂Se₃ ends, before relaxing and in one cell of its face, in Se₂, As₂Se at 1.0 Å, As₂Se at 2.2 Å, Se₂ at 3.0 Å", "CdZnTe₂'s indices are on its ordered cell's axes, and its (112) is the (110) face of its parent zincblende"], "other_endings": [], "bonding": "shortest distance across 2.92 Å (Se–Zn, the film's atom first); contacts within 1.17 times their covalent radii and 0.7 Å of both atoms' shortest: Se–Cd 0.9 per nm² at 2.96 Å", "structure": {"cell_A": [[0.0, 8.943, 0.0], [-12.531, 0.0, 0.0], [0.0, 0.0, 60.48]], "symbols": "Te Cd Zn Te Te Cd Zn Te Te Cd Zn Te Te Cd Zn Te Te Cd Zn Te Te Cd Zn Te Te Cd Zn Te Te Cd Zn Te Te Cd Zn Te Te Cd Zn Te Te Cd Zn Te Te Cd Zn Te Te Cd Zn Te Te Cd Zn Te Te Cd Zn Te Te Cd Zn Te Te Cd Zn Te Te Cd Zn Te Te Cd Zn Te Te Cd Zn Te Se Se As As Se Se As As Se Se Se Se As As Se Se As As Se Se Se Se As As Se Se As As Se Se Se Se As As Se Se As As Se Se Se Se As As Se Se As As Se Se Se Se As As Se Se As As Se Se Se Se As As Se Se As As Se Se Se Se As As Se Se As As Se Se Se Se As As Se Se As As Se Se Se Se As As Se Se As As Se Se", "substrate_atoms": 80, "positions_from_the_learned_potential_A": [[-4.73, 8.49, 7.55], [-3.59, 1.92, 8.36], [-3.58, 6.33, 8.4], [-4.94, 4.25, 7.71], [-1.54, 6.3, 9.99], [-6.18, 8.62, 9.96], [-6.24, 4.15, 9.99], [-1.52, 2.0, 10.19], [-4.7, 4.1, 12.18], [-3.13, 6.42, 12.29], [-3.13, 1.95, 12.29], [-4.7, 8.75, 12.38], [-1.57, 1.9, 14.43], [-6.27, 4.23, 14.53], [-6.27, 8.7, 14.53], [-1.57, 6.56, 14.62], [-4.7, 8.65, 16.67], [-3.13, 2.03, 16.76], [-3.13, 6.5, 16.76], [-4.7, 4.36, 16.86], [-1.57, 6.45, 18.91], [-6.27, 8.78, 19.0], [-6.27, 4.31, 19.0], [-1.57, 2.17, 19.09], [-4.7, 4.26, 21.14], [-3.13, 6.59, 21.23], [-3.13, 2.11, 21.23], [-4.7, 8.92, 21.33], [-1.61, 2.06, 23.4], [-6.2, 4.37, 23.52], [-6.23, 8.85, 23.49], [-1.6, 6.73, 23.58], [-4.72, 8.8, 25.68], [-3.12, 2.16, 25.8], [-3.15, 6.65, 25.76], [-4.7, 4.51, 25.89], [-1.7, 6.5, 27.99], [-6.66, 0.06, 27.72], [-6.61, 4.6, 27.75], [-1.49, 2.22, 28.11], [-11.0, 8.49, 7.55], [-9.85, 1.92, 8.36], [-9.84, 6.33, 8.4], [-11.21, 4.25, 7.71], [-7.8, 6.3, 9.99], [-12.44, 8.62, 9.96], [-12.51, 4.15, 9.99], [-7.78, 2.0, 10.19], [-10.97, 4.1, 12.18], [-9.4, 6.42, 12.29], [-9.4, 1.95, 12.29], [-10.96, 8.75, 12.38], [-7.83, 1.9, 14.43], [0.0, 4.23, 14.53], [0.0, 8.7, 14.53], [-7.83, 6.56, 14.62], [-10.96, 8.65, 16.67], [-9.4, 2.03, 16.76], [-9.4, 6.5, 16.76], [-10.96, 4.36, 16.86], [-7.83, 6.45, 18.91], [0.0, 8.78, 19.0], [0.0, 4.31, 19.0], [-7.83, 2.17, 19.09], [-10.96, 4.26, 21.14], [-9.4, 6.59, 21.23], [-9.4, 2.11, 21.23], [-10.96, 8.92, 21.33], [-7.79, 2.05, 23.33], [-0.06, 4.39, 23.42], [-0.03, 8.87, 23.45], [-7.78, 6.7, 23.52], [-10.93, 8.81, 25.53], [-9.33, 2.2, 25.66], [-9.35, 6.69, 25.65], [-10.92, 4.53, 25.67], [-8.17, 6.68, 27.94], [-0.1, 8.76, 27.73], [-0.28, 4.4, 27.42], [-8.02, 2.44, 28.06], [-11.42, 6.88, 52.93], [-4.56, 6.91, 52.82], [-9.77, 8.47, 52.11], [-6.22, 8.49, 52.0], [-1.76, 4.91, 51.93], [-8.01, 7.12, 51.01], [-12.51, 6.25, 50.88], [-3.46, 6.24, 50.79], [-10.86, 4.64, 50.07], [-5.15, 4.67, 49.94], [-1.57, 8.92, 48.05], [-8.41, 8.88, 47.79], [-3.26, 7.34, 47.21], [-6.76, 7.31, 46.99], [-11.22, 6.42, 46.97], [-4.96, 8.67, 46.0], [-0.49, 5.06, 45.97], [-9.52, 5.1, 45.76], [-2.15, 6.65, 45.18], [-7.84, 6.69, 44.91], [-11.51, 6.83, 43.15], [-4.66, 6.87, 42.88], [-9.83, 8.41, 42.31], [-6.32, 8.45, 42.1], [-1.86, 4.86, 42.07], [-8.12, 7.09, 41.1], [-0.07, 6.22, 41.06], [-3.56, 6.18, 40.86], [-10.93, 4.64, 40.28], [-5.23, 4.59, 40.02], [-1.57, 8.92, 38.25], [-8.41, 8.88, 37.98], [-3.26, 7.34, 37.4], [-6.76, 7.31, 37.18], [-11.22, 6.42, 37.16], [-4.96, 8.67, 36.19], [-0.49, 5.06, 36.16], [-9.52, 5.1, 35.95], [-2.15, 6.65, 35.37], [-7.84, 6.69, 35.1], [-11.52, 6.8, 33.18], [-4.64, 6.68, 33.04], [-9.87, 8.36, 32.35], [-6.28, 8.32, 32.32], [-1.82, 4.77, 32.02], [-8.11, 6.95, 31.43], [-0.01, 6.13, 31.07], [-3.57, 6.13, 30.94], [-10.89, 4.53, 30.29], [-5.18, 4.39, 30.07], [-11.42, 2.4, 52.93], [-4.56, 2.43, 52.82], [-9.77, 4.0, 52.11], [-6.22, 4.02, 52.0], [-1.76, 0.43, 51.93], [-8.01, 2.65, 51.01], [-12.51, 1.78, 50.88], [-3.46, 1.77, 50.79], [-10.86, 0.17, 50.07], [-5.15, 0.2, 49.94], [-1.57, 4.45, 48.05], [-8.41, 4.41, 47.79], [-3.26, 2.87, 47.21], [-6.76, 2.84, 46.99], [-11.22, 1.95, 46.97], [-4.96, 4.2, 46.0], [-0.49, 0.59, 45.97], [-9.52, 0.63, 45.76], [-2.15, 2.18, 45.18], [-7.84, 2.22, 44.91], [-11.51, 2.36, 43.15], [-4.66, 2.4, 42.88], [-9.83, 3.94, 42.31], [-6.32, 3.98, 42.1], [-1.86, 0.38, 42.07], [-8.12, 2.62, 41.1], [-0.07, 1.75, 41.06], [-3.56, 1.71, 40.86], [-10.93, 0.17, 40.28], [-5.23, 0.12, 40.02], [-1.57, 4.45, 38.25], [-8.41, 4.41, 37.98], [-3.26, 2.87, 37.4], [-6.76, 2.84, 37.18], [-11.22, 1.95, 37.16], [-4.96, 4.2, 36.19], [-0.49, 0.59, 36.16], [-9.52, 0.63, 35.95], [-2.15, 2.18, 35.37], [-7.84, 2.22, 35.1], [-11.5, 2.31, 33.26], [-4.64, 2.33, 33.03], [-9.85, 3.9, 32.41], [-6.29, 3.91, 32.22], [-1.81, 0.34, 32.05], [-8.11, 2.44, 31.51], [-0.04, 1.78, 31.14], [-3.56, 1.69, 30.97], [-10.92, 0.21, 30.23], [-5.15, 8.86, 30.2]], "relaxed_positions_A": [[-4.73, 8.49, 7.55], [-3.59, 1.92, 8.36], [-3.58, 6.33, 8.4], [-4.94, 4.25, 7.71], [-1.54, 6.3, 9.99], [-6.18, 8.62, 9.96], [-6.24, 4.15, 9.99], [-1.52, 2.0, 10.19], [-4.7, 4.1, 12.18], [-3.13, 6.42, 12.29], [-3.13, 1.95, 12.29], [-4.7, 8.75, 12.38], [-1.57, 1.9, 14.43], [-6.27, 4.23, 14.53], [-6.27, 8.7, 14.53], [-1.57, 6.56, 14.62], [-4.7, 8.65, 16.67], [-3.13, 2.03, 16.76], [-3.13, 6.5, 16.76], [-4.7, 4.36, 16.86], [-1.57, 6.45, 18.91], [-6.27, 8.78, 19.0], [-6.27, 4.31, 19.0], [-1.57, 2.17, 19.09], [-4.7, 4.26, 21.14], [-3.13, 6.59, 21.23], [-3.13, 2.11, 21.23], [-4.7, 8.92, 21.33], [-1.62, 2.06, 23.41], [-6.21, 4.36, 23.5], [-6.23, 8.85, 23.48], [-1.6, 6.73, 23.58], [-4.71, 8.79, 25.69], [-3.11, 2.15, 25.81], [-3.13, 6.65, 25.76], [-4.67, 4.5, 25.87], [-1.72, 6.47, 28.02], [-6.68, 0.04, 27.69], [-6.66, 4.59, 27.6], [-1.5, 2.22, 28.14], [-11.0, 8.49, 7.55], [-9.85, 1.92, 8.36], [-9.84, 6.33, 8.4], [-11.21, 4.25, 7.71], [-7.8, 6.3, 9.99], [-12.44, 8.62, 9.96], [-12.51, 4.15, 9.99], [-7.78, 2.0, 10.19], [-10.97, 4.1, 12.18], [-9.4, 6.42, 12.29], [-9.4, 1.95, 12.29], [-10.96, 8.75, 12.38], [-7.83, 1.9, 14.43], [0.0, 4.23, 14.53], [0.0, 8.7, 14.53], [-7.83, 6.56, 14.62], [-10.96, 8.65, 16.67], [-9.4, 2.03, 16.76], [-9.4, 6.5, 16.76], [-10.96, 4.36, 16.86], [-7.83, 6.45, 18.91], [0.0, 8.78, 19.0], [0.0, 4.31, 19.0], [-7.83, 2.17, 19.09], [-10.96, 4.26, 21.14], [-9.4, 6.59, 21.23], [-9.4, 2.11, 21.23], [-10.96, 8.92, 21.33], [-7.8, 2.05, 23.34], [-0.06, 4.39, 23.41], [-0.03, 8.88, 23.45], [-7.78, 6.7, 23.52], [-10.94, 8.8, 25.54], [-9.35, 2.18, 25.66], [-9.35, 6.69, 25.64], [-10.93, 4.52, 25.67], [-8.17, 6.65, 27.93], [-0.17, 8.75, 27.68], [-0.29, 4.39, 27.41], [-7.99, 2.43, 28.05], [-11.38, 6.94, 52.92], [-4.51, 6.97, 52.81], [-9.72, 8.54, 52.1], [-6.17, 8.56, 51.99], [-1.71, 4.97, 51.92], [-7.96, 7.19, 51.0], [-12.46, 6.32, 50.87], [-3.41, 6.31, 50.78], [-10.81, 4.71, 50.06], [-5.1, 4.73, 49.92], [-1.52, 8.99, 48.04], [-8.36, 8.95, 47.78], [-3.21, 7.41, 47.19], [-6.71, 7.38, 46.98], [-11.17, 6.49, 46.96], [-4.91, 8.74, 45.99], [-0.44, 5.13, 45.96], [-9.47, 5.17, 45.75], [-2.1, 6.72, 45.17], [-7.8, 6.76, 44.89], [-11.46, 6.9, 43.14], [-4.61, 6.94, 42.87], [-9.78, 8.48, 42.29], [-6.27, 8.52, 42.09], [-1.81, 4.92, 42.06], [-8.07, 7.16, 41.09], [-0.02, 6.29, 41.05], [-3.51, 6.25, 40.85], [-10.89, 4.71, 40.27], [-5.18, 4.66, 40.01], [-1.52, 8.99, 38.23], [-8.36, 8.95, 37.97], [-3.21, 7.41, 37.39], [-6.71, 7.38, 37.17], [-11.17, 6.49, 37.15], [-4.91, 8.74, 36.18], [-0.44, 5.13, 36.15], [-9.47, 5.17, 35.94], [-2.1, 6.72, 35.36], [-7.8, 6.76, 35.09], [-11.54, 6.82, 33.19], [-4.66, 6.68, 33.07], [-9.87, 8.38, 32.37], [-6.28, 8.33, 32.33], [-1.81, 4.77, 32.08], [-8.11, 6.99, 31.42], [-0.03, 6.14, 31.09], [-3.58, 6.12, 30.97], [-10.89, 4.54, 30.31], [-5.19, 4.41, 30.12], [-11.38, 2.47, 52.92], [-4.51, 2.5, 52.81], [-9.72, 4.07, 52.1], [-6.17, 4.09, 51.99], [-1.71, 0.5, 51.92], [-7.96, 2.72, 51.0], [-12.46, 1.85, 50.87], [-3.41, 1.84, 50.78], [-10.81, 0.24, 50.06], [-5.1, 0.26, 49.92], [-1.52, 4.52, 48.04], [-8.36, 4.48, 47.78], [-3.21, 2.94, 47.19], [-6.71, 2.9, 46.98], [-11.17, 2.02, 46.96], [-4.91, 4.27, 45.99], [-0.44, 0.66, 45.96], [-9.47, 0.7, 45.75], [-2.1, 2.25, 45.17], [-7.8, 2.29, 44.89], [-11.46, 2.43, 43.14], [-4.61, 2.47, 42.87], [-9.78, 4.01, 42.29], [-6.27, 4.05, 42.09], [-1.81, 0.45, 42.06], [-8.07, 2.68, 41.09], [-0.02, 1.82, 41.05], [-3.51, 1.77, 40.85], [-10.89, 0.24, 40.27], [-5.18, 0.19, 40.01], [-1.52, 4.52, 38.23], [-8.36, 4.48, 37.97], [-3.21, 2.94, 37.39], [-6.71, 2.9, 37.17], [-11.17, 2.02, 37.15], [-4.91, 4.27, 36.18], [-0.44, 0.66, 36.15], [-9.47, 0.7, 35.94], [-2.1, 2.25, 35.36], [-7.8, 2.29, 35.09], [-11.5, 2.33, 33.27], [-4.65, 2.31, 33.05], [-9.85, 3.91, 32.43], [-6.29, 3.91, 32.26], [-1.81, 0.34, 32.08], [-8.12, 2.47, 31.51], [-0.03, 1.77, 31.15], [-3.58, 1.68, 30.99], [-10.9, 0.18, 30.27], [-5.15, 8.85, 30.22]], "largest_force_eV_per_A": 0.034}, "run_times": ["structure search with the learned potential PET-MAD and D3 (180 atoms): 290 s on 16 vCPUs (AMD EPYC).", "r²SCAN+rVV10 potentials and edges of a bulk crystal in our DFT code, 2 runs (4 to 20 atoms): 5 to 7 s each on 16 vCPUs (AMD EPYC).", "HSE06 band edges of a bulk crystal in our DFT code, 2 runs (4 to 20 atoms): 8 to 35 s each on 16 vCPUs (AMD EPYC).", "r²SCAN+rVV10 relaxation of a slab in our DFT code, 3 runs (80 to 180 atoms): 35 to 553 s each on 16 vCPUs (AMD EPYC).", "r²SCAN+rVV10 single point of a slab in our DFT code, 3 runs (80 to 180 atoms): 104 to 671 s each on 16 vCPUs (AMD EPYC, Intel Xeon)."]}